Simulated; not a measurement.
{"series": "Ta in place of Al at the dislocations of Al", "what_changes": "the dislocation", "about": "These values are gathered from the members' own records, and the series may have further members that aren't given here. A pair of members is compared in the methods that have both. The methods disagree on it if two put it in opposite orders, each by more than any stated margin, and it's otherwise too close to tell if one is within that margin. Signs are counted likewise. A percentage is null where the mean size is within the margin. Agreement between methods doesn't show that they're right.", "quantities": [{"quantity": "the binding energy at the best place found, in eV (positive for attraction)", "methods_and_checks": ["Plane-wave PAW DFT, on periodic arrays of dislocations 1 to 4 nm apart. PBEsol relaxed the structures, or RPBE those of Fe, Co and Ni, and the other methods are single points. This kind of calculation narrowly missed its check against measurements. r²SCAN gave 9 of 13 bindings within a factor of 1.5 (median error 18%), while H in Al, N in Fe, O in Ta and Ag in Al were 36 to 70% too weak. Differences between like cases had 13 of 16 signs right, but a median error of 53%, where 50% was allowed. That covers only the hosts Al, Fe, Ni, Cu, Ag, Ta and W."], "members": [{"member": "1/2⟨110⟩ 60° dislocation", "note": "Its record lists doubts.", "PBEsol": -0.01, "r²SCAN": -0.01, "RPBE": -0.01}, {"member": "1/2⟨110⟩ edge dislocation", "note": "Its record lists doubts.", "PBEsol": -0.04, "r²SCAN": -0.03, "RPBE": -0.04}], "agreement": {"margin": 0.03, "all methods": {"on_each_member's_sign": {"agree": 0, "disagree": 0, "too_close_to_tell": 2}, "on_each_pair's_order": {"agree": 0, "disagree": 0, "too_close_to_tell": 1}}, "r²SCAN against PBEsol": {"on_each_member's_sign": {"agree": 0, "disagree": 0, "too_close_to_tell": 2}, "on_each_pair's_order": {"agree": 0, "disagree": 0, "too_close_to_tell": 1}, "mean_difference": 0.005, "mean_absolute_difference_as_percent_of_the_mean_size": null, "mean_absolute_difference_in_changes_between_members_as_percent_of_their_mean_size": null}, "RPBE against PBEsol": {"on_each_member's_sign": {"agree": 1, "disagree": 0, "too_close_to_tell": 1}, "on_each_pair's_order": {"agree": 0, "disagree": 0, "too_close_to_tell": 1}, "mean_difference": 0.0, "mean_absolute_difference_as_percent_of_the_mean_size": null, "mean_absolute_difference_in_changes_between_members_as_percent_of_their_mean_size": null}}}]}